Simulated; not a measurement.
{"reaction": "ScCp2Cl + AlH3 → ScHCp2 + AlH2Cl", "what": "Exchange of ligands in the gas: Cl on Sc changes places with H on the Al of AlH3.", "abbreviations": {"Cp": "cyclopentadienyl, C5H5"}, "about": "One reaction of two uncharged molecules in the gas. The first is a precursor for atomic layer or chemical vapour deposition, a fragment of one or the product of its earlier exchanges, and the other a co-reactant, etchant, by-product or radical that it may meet. Such reactions run where doses overlap, and are only analogues of those on a surface. The reaction was listed by rule, so the same pair may react faster in another way, and its molecules may never have been made. Each is taken as a monomer, though some, such as BH3 and many of Al's, dimerise. Formulas show which atoms are joined, and no multiple bonds.", "method": {"program": "PySCF 2.15.1, in Gaussian basis sets with density fitting. Elements beyond Kr have scalar-relativistic core potentials, and lighter ones no relativity.", "search": "The learned potential OrbMol-v2 searched each molecule's shapes, conformers and spins. It sought the path from random guesses with the bonds half made, and by drawing the free molecules together, and followed each saddle down on both sides. Isomers of one complex are taken to interconvert freely.", "structures": "The lowest few forms of each molecule and the lowest path's saddles were relaxed in ωB97X-D3(BJ), in def2-TZVP with def2-SVP on C and H. So were that path's intermediates, and the reactants' complex and the deepest one where the potential binds them by over 34 kJ/mol, in one whole spin. That functional also gave the harmonic vibrations (by finite differences), the dipoles, the Mayer bond orders and the Hirshfeld charges, whose free atoms are spherical, spin-restricted Hartree–Fock ones.", "energies": "Single points on those structures in def2-TZVPD, with no counterpoise correction. ωB97M-V is the main method, and each molecule has the spin that is lowest in it. Open shells are unrestricted, and so is a singlet saddle, pair's complex or molecule with a partly filled d shell, where ωB97X-D3(BJ) finds that lower. Those states were tested for stability only in that functional, from which the others start. The d⁰ molecules of Cr, Ru and Os were tested too, unless a doubt says otherwise, but are taken as open shells only where all four functionals prefer that by 8 kJ/mol or more, since exact exchange favours it. Other singlet molecules are restricted and untested. r²SCAN has no exact exchange, and usually puts barriers too low. Spin–orbit coupling is left out, but for the levels of free O, OH and halogen atoms, which are from separate first-order PBE0 runs in our DFT code.", "thermal_terms": "Ideal gases at 1 bar, of rigid rotors with unscaled harmonic vibrations, each in one conformer. The entropy of modes under about 100 cm⁻¹ is damped by Grimme's formula. All the methods share these terms.", "rates": "Transition-state theory from the free reactants over each saddle, with Eckart's tunnelling. That is in series with their meeting, as hard spheres 5 Å across, and with the products' parting, by detailed balance with such a meeting (or for a single product, with its falling apart at kT/h). They're forward rates, in the limit of high pressure, with any complex in a steady state. An error of 10 kJ/mol changes one eightfold at 300 °C. The shared entropies' error can be tenfold too, and isn't in the spread."}, "known_errors": ["Against measurements on small molecules, ωB97M-V missed three of our five marks. Its reaction enthalpies are off by 7 kJ/mol on average (8%) in 27 cases with no transition metal, which passed, and by 20 (24%) in 14 with one, which missed. Its 16 rates of abstraction are off threefold on average, which passed. Its 12 other rates are off twentyfold, and their changes between like cases by 106%, which missed. The worst are its only two of transition metals: Ti(NMe2)4 with NH3 is ten million times too slow, for no known reason, and Fe(CO)4 with H2, which changes spin, 20,000 times too fast. Its 20 activation energies are off by 7 kJ/mol (42%), which missed. In that order CCSD(T), which lacks that Ti case, is off by 6%, 16%, elevenfold, eightfold and 21%. Four more cases have no calculated rate. Nearly all the rates are of silanes and germanes, and none is of Mo, W, Ru, Rh or Ir, nor of an exchange between centres, a silylation, an addition to an oxo or a transfer of O.", "In 47 random cases with a rate, most of them small, a separate search from other random starts gave one over ten times higher in 1 (2%), by 300,000 times, and over ten times lower in 2.", "DFT refines only the potential's lowest saddle for a stage, unless that fails. "], "molecules": {"ScCp2Cl": {"spin": "singlet", "reacting_bonds": ["Sc–Cl 2.37 Å, order 1.00"], "charges_e": ["Sc +0.44"], "dipole_D": 3.62, "symmetry_number": 1}, "AlH3": {"spin": "singlet", "reacting_bonds": ["Al–H 1.59 Å, order 0.95"], "charges_e": ["Al +0.49"], "dipole_D": 0.0, "symmetry_number": 6}, "ScHCp2": {"spin": "singlet", "reacting_bonds": ["Sc–H 1.82 Å, order 0.96"], "charges_e": ["Sc +0.40"], "dipole_D": 1.98, "symmetry_number": 2}, "AlH2Cl": {"spin": "singlet", "reacting_bonds": ["Al–Cl 2.10 Å, order 1.18"], "charges_e": ["Al +0.52"], "dipole_D": 1.3, "symmetry_number": 2}}, "reaction_enthalpy_at_298_K_kJ_mol": {"ωB97M-V": 50.0, "PW6B95-D3(BJ)": 55.7, "PBE0-D3(BJ)": 53.9, "r²SCAN-D4": 54.5, "range": "5.7 kJ/mol, 11% of their mean size", "signs": "agree"}, "of_which_zero_point_kJ_mol": -0.6, "ωB97M-V_reaction_free_energy_at_1_bar_kJ_mol": {"100 °C": 45.5, "200 °C": 44.1, "300 °C": 42.6, "400 °C": 41.1}, "paths": [{"whole_spin": "singlet", "tries": 100, "path": "The lowest found. A lower one may exist.", "stages": [{"no_barrier": "On the potential the free reactants can fall together into an intermediate with both the old and the new bonds with no barrier. ωB97X-D3(BJ) single points at 24 places on that approach, from +4 to -188 kJ/mol over those molecules in their lowest spins, show none over 4 kJ/mol, though one between two of them wouldn't show, and that functional and basis tend to bind more than ωB97M-V does."}, {"no_barrier": "On the potential the free products can fall together into an intermediate with both the old and the new bonds with no barrier. ωB97X-D3(BJ) single points at 24 places on that approach, from +4 to -248 kJ/mol over those molecules in their lowest spins, show none over 4 kJ/mol, though one between two of them wouldn't show, and that functional and basis tend to bind more than ωB97M-V does."}], "lowest_complexes_found": [{"what": "an intermediate with both the old and the new bonds", "enthalpy_over_the_free_reactants_at_298_K_kJ_mol": {"ωB97M-V": -156.7, "PW6B95-D3(BJ)": -164.1, "PBE0-D3(BJ)": -162.3, "r²SCAN-D4": -162.0, "range": "7.4 kJ/mol, 5% of their mean size", "signs": "agree"}, "entropy_at_298_K_J_mol_K": -165.2, "parting": ["Sc–Cl 2.56 Å, order 0.54", "Al–H 1.66 Å, order 0.56"], "forming": ["Sc–H 1.98 Å, order 0.39", "Al–Cl 2.27 Å, order 0.66"], "other_bonds_between_the_two": ["Sc–Al 3.02 Å, order 0.22"], "charge_on_the_first_reactants_atoms_e": 0.16}, {"what": "the reactants' complex", "enthalpy_over_the_free_reactants_at_298_K_kJ_mol": {"ωB97M-V": -74.4, "PW6B95-D3(BJ)": -84.2, "PBE0-D3(BJ)": -84.0, "r²SCAN-D4": -85.9, "range": "11.5 kJ/mol, 14% of their mean size", "signs": "agree"}, "entropy_at_298_K_J_mol_K": -165.9, "parting": ["Sc–Cl 2.36 Å, order 1.04", "Al–H 1.64 Å, order 0.59"], "forming": ["Sc–H 1.96 Å, order 0.36", "Al–Cl 3.59 Å, order 0.00"], "other_bonds_between_the_two": ["Sc–Al 2.94 Å, order 0.23", "C–Al 2.25 Å, order 0.39"], "charge_on_the_first_reactants_atoms_e": 0.09}]}], "rates": {"no_saddle": "The methods enter only by the reaction's free energy, so their agreement says nothing of the rate's error.", "°C": [100, 200, 300, 400], "log10_rate_constant_cm3_per_molecule_and_s": {"ωB97M-V": [-15.9, -14.3, -13.3, -12.6], "PW6B95-D3(BJ)": [-16.7, -14.9, -13.8, -13.0], "PBE0-D3(BJ)": [-16.4, -14.7, -13.6, -12.9], "r²SCAN-D4": [-16.5, -14.8, -13.7, -12.9], "range": [0.8, 0.6, 0.5, 0.4]}, "ωB97M-V_log10_chance_per_collision": [-6.5, -5.0, -4.0, -3.3], "ωB97M-V_limited_at_300_°C_by": "the products' parting, so this is only a ceiling, and the need to line up can make the real rate far lower"}, "doubts": ["Some of these results are doubtful; see the notes after them."], "notes_on_the_results": {"doubts": ["At 100 °C and 1 bar a complex's free energy in ωB97M-V is 95 kJ/mol under both the free reactants' and the products'. So once collisions have cooled it the pair can be held there, and the products may come far more slowly than this rate, which counts only free reactants."]}, "run_times": ["search over shapes, conformers and spins, with the learned potential OrbMol-v2, 4 runs (4 to 22 atoms): 13 to 125 s each on 4 vCPUs (AMD EPYC, Intel Xeon).", "ωB97X-D3(BJ) relaxations and vibrations, and single points in four functionals, in PySCF, 2 runs (22 atoms): 1,483 to 3,565 s each on 8 vCPUs (AMD EPYC, Intel Xeon).", "ωB97X-D3(BJ) relaxations and vibrations, and single points in four functionals, in PySCF, 2 runs (4 atoms): 15 to 25 s each on 4 vCPUs (AMD EPYC).", "search for a reaction's path, with the learned potential OrbMol-v2 (26 atoms): 1,184 s on 16 vCPUs (AMD EPYC).", "ωB97X-D3(BJ) single points along a path, in PySCF, 2 runs (26 atoms): 559 to 783 s each on 16 vCPUs (Intel Xeon).", "ωB97X-D3(BJ) relaxation of a complex, its vibrations, and single points in four functionals, in PySCF, 2 runs (26 atoms): 2,003 to 2,798 s each on 16 vCPUs (AMD EPYC)."]}